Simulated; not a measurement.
{"formula": "Al2SbTe4", "space_group": "P4/nnc", "property": "effective masses", "method": {"name": "r²SCAN+rVV10 without spin–orbit coupling or phonons, as the bare bands' conductivity masses, averaged over each edge's carriers at 300 K", "program": "The DFT code and BoltzTraP2 26.3.1", "known_error": "In our tests against HSE06 with spin–orbit coupling, r²SCAN's mean masses were 8% off for the electrons of 12 semiconductors and 13% off for the holes of nine, which were mostly too light."}, "notes": ["A carrier's mass is the harmonic mean over directions.", "The distance to the next band is the least at one k-point, among the states within 0.1 eV of the edge.", "Spin–orbit coupling on its heavy atoms can change the masses markedly.", "Spin–orbit coupling splits a degenerate valence top, and can make the holes' density-of-states mass lighter.", "Coordinates of k are in the reciprocal axes of the conventional cell.", "The remaining notes are on the crystal's structure and ground state.", "The gap in r²SCAN+rVV10 is typically 20 to 30% too narrow, by our tests.", "With spin–orbit coupling a gap in r²SCAN+rVV10 is usually too narrow, so it needn't be nearer the real one than the gap without."], "caution": "The crystal's structure or ground state is in some doubt; see the notes after the results.", "values": {"electron_mass_mₑ": 1.0, "electron_masses_by_direction_mₑ": {"in the ab plane": 0.9, "along c": 1.3}, "electron_density_of_states_mass_mₑ": 3.9, "effective_density_of_conduction_states_at_300_K_per_cm3": 2e+20, "conduction_bottom_at": "near k = (0.23, 0.09, 0.5)", "distance_to_the_next_conduction_band_eV": 0.0, "hole_mass_mₑ": 0.71, "hole_masses_by_direction_mₑ": {"in the ab plane": 0.54, "along c": 1.9}, "hole_density_of_states_mass_mₑ": 1.4, "effective_density_of_valence_states_at_300_K_per_cm3": 4.3e+19, "valence_top_at": "M", "distance_to_the_next_valence_band_eV": 0.0}, "structure": {"origin_choice": 2, "cell": {"a": 8.251, "c": 13.452}, "sites": [["Al", "4c", 0.25, 0.75, 0.75], ["Al", "4d", 0.25, 0.75, 0], ["Sb", "4e", 0.25, 0.25, 0.1367], ["Te", "16k", 0.0709, 0.5815, 0.1259]], "relaxed_in": "r²SCAN+rVV10", "starting_structure": "a guess, made by putting other elements into another crystal's structure, and relaxing or resizing it with learned potentials"}, "ground_state": {"method": "r²SCAN+rVV10", "program": "dft", "energy_above_hull_meV_per_atom": 0, "magnetic_order": "none"}, "notes_on_the_results": {"notes": ["The conduction band comes within 0.02 eV of its bottom at a point near k = (0.18, 0.18, 0) too.", "Two bands meet at the valence top, to within 5 meV.", "The remaining notes are on the crystal's structure and ground state.", "The ground state's band edges weren't searched for again with spin–orbit coupling, so its gap with that may be too wide."]}, "run_times": {"this_property": ["r²SCAN+rVV10 single point with band energies, 6 runs (28 atoms, 18 k-points): from 17 s (bands at 12 k-points) to 2.5 min (bands at 320 k-points) on 16 vCPUs (AMD EPYC), summing to 9.3 min.", "r²SCAN+rVV10 single point with band energies (28 atoms, 18 k-points, bands at 2 k-points): 22 s on 4 vCPUs (AMD EPYC).", "BoltzTraP2, band interpolation and Boltzmann transport (28 atoms, 12 bands, 559 irreducible k-points): 8 s on 4 vCPUs (Intel Xeon).", "Together these used 2.5 vCPU-hours."]}}